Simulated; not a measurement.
{"material": "C2/m Ni₃Sn₄(001) on P4/nmm PbClF(001)", "family": "metals on semiconductors and insulators", "design": {"substrate": "PbClF", "film": "Ni3Sn4", "fit": 1}, "method": "One abrupt interface between two stoichiometric slabs in vacuum, at 0 K, with the film strained to the substrate. Indices are on the axes of each space group's standard setting. Each crystal was relaxed beforehand in r²SCAN+rVV10 in VASP. The learned potential PET-MAD ranked its faces and endings, and with D3 chose the arrangement, and but for magnetic metals and some other magnets set the film's thinning and inner displacements and each slab's far face, which DFT holds as they are. r²SCAN+rVV10 in our DFT code (PAW, 480 eV, dipole correction) relaxed up to 6 Å on each side of the interface, and the same atoms of each slab alone, for up to three pairs of endings. The values are those of the pair with the highest work of separation less the cost of its two cuts, which is the potential's less what the bare slabs gain in DFT. Band edges are those of the unstrained bulk crystals in HSE06, plus any spin–orbit shift, lined up by the atoms' potentials in each slab's middle, and followed to the interface along any field there. The spin–orbit shifts of PbClF are HSE06's own, on that build. They're how far the whole zone's edges move, against the mean potential, when the coupling is turned on.", "check_against_measurements": {"summary": "The barriers were compared with published measurements on 249 pairs, whatever face was measured and with a pair's two barriers related by its measured gap, and were 0.45 eV off for electrons and 0.53 for holes (root mean square), with the largest misses on wide gaps. Their differences between two substrates under one metal beat predicting none, though for electrons only narrowly without the gaps of over 5 eV, but those between two metals on one substrate didn't: they were 0.44 eV off against 0.38, though 70% of those measured at 0.2 eV or more had the right sign. The works were compared with those of 62 pairs, mostly from liquid drops on ceramics or glass and then raised by 28% (the median by which the solid metals' calculated surface energies exceed their liquids' measured surface tensions), and were 0.76 J/m² too high on average, most of all on nitrides, SiC and diamond, and their differences were worse than predicting none (1.04 against 0.54 J/m²). The dipole is unchecked. Where two metals' barriers were calculated to differ by 0.65 eV or more, the measured difference was typically a third of that, so a ranking of metals is the calculation's, and may not hold in real contacts. The 25 electron barriers that were calculated at 0.6 eV or less, with 1.5 eV or more for holes, were 0.5 eV too low on average. About a fifth of the library was added after this comparison: most of its magnets, ordered alloys and semimetals, every crystal of over 24 atoms, and those with Pr, Nd or a noble gas. Eleven electron barriers with those metals, seven of them Cr's, were then 0.77 eV off, or 0.43 without Cr on BN, which was 2.2 eV too low. Three more were stopped unfinished.", "properties": {"electron barrier": {"bar": "missed, with an error in a change of substrate of 0.63 eV, against a bar of 0.40 and 1.31 for predicting no change", "least_change_taken_as_resolved": "0.65 eV"}, "hole barrier": {"bar": "missed, with an error in a change of substrate of 0.80 eV, against a bar of 0.40 and 1.71 for predicting no change", "least_change_taken_as_resolved": "0.8 eV"}}, "failed": {"a barrier's change between two metals on one substrate": "an error of 0.44 eV, against a bar of 0.40 and 0.38 for predicting no change", "work of separation": "an error in a change of 1.04 J/m², against a bar of 0.45 and 0.54 for predicting no change"}}, "known_limit": "Against measurements of liquid metals on crystals with a gap, this method's works of separation did worse than predicting no change. They are those of ideal, clean faces, and can be many times the measured ones, above all on diamond, SiC and nitrides.", "warnings": ["Nothing tests how far the two crystals would react in time, or whether this interface could be grown. Other faces, endings or oxygen contents can give very different values."], "caution": "Some of these results are doubtful; see the notes after them.", "substrate": {"formula": "PbClF", "space_group": "P4/nmm", "lattice_lengths_A": [4.088, 4.088, 7.194], "face": "(001)", "cells_in_the_ending": 1, "outer_planes_before_relaxing": "Cl, Pb at 1.0 Å, F₂ at 2.5 Å", "on_the_relaxed_bare_face": "each element's outermost atom lies at a depth of 0.0 Å for Cl, 1.1 Å for Pb and 2.6 Å for F", "hse06_gap_eV": 4.19, "r2scan_rvv10_gap_without_spin_orbit_coupling_eV": 3.88, "spin_orbit_coupling_included": true, "bare_ionisation_energy_eV": 8.15, "bare_electron_affinity_eV": 3.96}, "film": {"formula": "Ni3Sn4", "space_group": "C2/m", "lattice_lengths_A": [12.135, 4.041, 5.201], "face": "(001)", "cells_in_the_ending": 1, "outer_planes_before_relaxing": "NiSn, Sn at 0.7 Å, Ni at 1.7 Å, Sn at 2.6 Å", "on_the_relaxed_bare_face": "each element's outermost atom lies at a depth of 0.0 Å for Sn and 0.1 Å for Ni", "note": "The lattice lengths are the unstrained crystal's, and the bare levels the strained film's.", "bare_work_function_eV": 4.4}, "fit": "2 cells of Ni₃Sn₄(001) on 3 of PbClF(001), with [010] along [100], in 50.1 Å² and 96 atoms; the film is strained by +1.2% and +1.1% in the plane and −0.7% along its normal", "values": {"electron_barrier_eV": 1.31, "hole_barrier_eV": 2.88, "work_of_separation_J_per_m2": 0.42, "shortest_distance_across_A": 2.3, "interface_dipole_eV": -0.87}, "standard_errors": {}, "definitions": {"electron_barrier_eV": "The substrate's conduction edge less the Fermi level.", "hole_barrier_eV": "The Fermi level less the substrate's valence edge.", "work_of_separation_J_per_m2": "The energy to part the interface into two relaxed slabs, with the film still strained.", "shortest_distance_across_A": "The shortest distance between an atom of the substrate and one of the film.", "interface_dipole_eV": "How far joining raises the film's levels against the substrate's, from where a common vacuum level puts them."}, "search": ["the learned potential PET-MAD, with D3's dispersion, relaxed 32 placings, and has a work of separation of 0.45 J/m² for this one", "PbClF ends, before relaxing and in one cell of its face, in Cl, Pb at 1.0 Å, F₂ at 2.5 Å", "Ni₃Sn₄ ends, before relaxing and in one cell of its face, in NiSn, Sn at 0.7 Å, Ni at 1.7 Å, Sn at 2.6 Å"], "other_endings": [], "bonding": "shortest distance across 2.30 Å (Ni–Cl, the film's atom first); contacts within 1.17 times their covalent radii and 0.7 Å of both atoms' shortest: Ni–Cl 2.0 per nm² at 2.30 Å, Sn–Cl 2.0 per nm² at 2.71 Å, Ni–Pb 2.0 per nm² at 2.83 Å", "structure": {"cell_A": [[4.088, 0.0, 0.0], [0.0, 12.263, 0.0], [0.0, 0.0, 50.4]], "symbols": "Cl Pb F F Pb Cl Cl Pb F F Pb Cl Cl Pb F F Pb Cl Cl Pb F F Pb Cl Cl Pb F F Pb Cl Cl Pb F F Pb Cl Cl Pb F F Pb Cl Cl Pb F F Pb Cl Cl Pb F F Pb Cl Ni Sn Sn Ni Sn Sn Ni Ni Sn Sn Ni Sn Sn Ni Ni Sn Sn Ni Sn Sn Ni Ni Sn Sn Ni Sn Sn Ni Ni Sn Sn Ni Sn Sn Ni Ni Sn Sn Ni Sn Sn Ni", "substrate_atoms": 54, "positions_from_the_learned_potential_A": [[2.05, 0.0, 7.64], [4.08, 2.04, 8.73], [0.0, 0.01, 10.23], [2.05, 2.05, 10.22], [2.04, 0.0, 11.71], [0.0, 2.04, 12.77], [2.04, 0.0, 14.92], [0.0, 2.04, 15.96], [0.0, 0.0, 17.44], [2.04, 2.04, 17.44], [2.04, 0.0, 18.92], [0.0, 2.04, 19.97], [2.04, 0.0, 22.11], [4.08, 2.06, 22.95], [0.0, 0.08, 24.66], [2.05, 2.05, 24.63], [2.04, 0.05, 25.95], [4.09, 1.97, 27.44], [2.05, 4.09, 7.64], [4.08, 6.12, 8.73], [0.0, 4.09, 10.23], [2.05, 6.14, 10.22], [2.04, 4.09, 11.71], [0.0, 6.13, 12.77], [2.04, 4.09, 14.92], [0.0, 6.13, 15.96], [0.0, 4.09, 17.44], [2.04, 6.13, 17.44], [2.04, 4.09, 18.92], [0.0, 6.13, 19.97], [2.04, 4.09, 22.11], [4.08, 6.26, 23.34], [0.0, 4.0, 24.72], [2.05, 5.99, 24.72], [2.05, 4.03, 26.03], [0.0, 6.01, 27.16], [2.05, 8.18, 7.64], [4.08, 10.21, 8.73], [0.0, 8.18, 10.23], [2.05, 10.22, 10.22], [2.04, 8.18, 11.71], [0.0, 10.22, 12.77], [2.04, 8.18, 14.92], [0.0, 10.22, 15.96], [0.0, 8.18, 17.44], [2.04, 10.22, 17.44], [2.04, 8.18, 18.92], [0.0, 10.22, 19.97], [2.04, 8.18, 22.11], [4.08, 10.07, 23.31], [4.09, 8.18, 24.73], [2.04, 10.33, 24.7], [2.04, 8.1, 27.04], [4.08, 10.43, 27.21], [4.09, 3.83, 42.68], [2.05, 2.27, 42.76], [4.09, 11.57, 42.31], [0.0, 1.64, 41.28], [0.0, 4.04, 40.25], [2.05, 1.17, 39.74], [0.0, 11.75, 39.57], [2.05, 11.36, 37.95], [2.05, 3.5, 37.83], [0.0, 0.65, 37.21], [0.0, 3.0, 36.27], [2.05, 11.47, 35.34], [2.05, 2.5, 34.71], [0.0, 0.77, 34.6], [2.05, 0.39, 32.97], [0.0, 10.97, 32.82], [0.0, 1.94, 32.22], [0.0, 4.33, 31.29], [2.04, 0.55, 30.3], [2.04, 3.82, 29.83], [0.0, 2.16, 29.7], [2.04, 9.97, 42.68], [0.0, 8.4, 42.76], [2.04, 5.44, 42.31], [2.05, 7.77, 41.28], [2.05, 10.17, 40.25], [0.0, 7.3, 39.74], [2.05, 5.62, 39.57], [0.0, 5.23, 37.95], [0.0, 9.63, 37.83], [2.05, 6.78, 37.21], [2.05, 9.13, 36.27], [0.0, 5.34, 35.34], [0.0, 8.63, 34.71], [2.05, 6.9, 34.6], [0.0, 6.49, 33.0], [2.05, 4.81, 32.84], [2.05, 8.05, 32.3], [2.05, 10.47, 31.23], [4.09, 6.63, 30.25], [0.0, 9.75, 29.85], [2.05, 8.23, 29.8]], "relaxed_positions_A": [[2.05, 0.0, 7.64], [4.08, 2.04, 8.73], [0.0, 0.01, 10.23], [2.05, 2.05, 10.22], [2.04, 0.0, 11.71], [0.0, 2.04, 12.77], [2.04, 0.0, 14.92], [0.0, 2.04, 15.96], [0.0, 0.0, 17.44], [2.04, 2.04, 17.44], [2.04, 0.0, 18.92], [0.0, 2.04, 19.97], [2.04, 0.0, 22.11], [4.09, 2.05, 22.94], [0.0, 0.07, 24.66], [2.04, 2.04, 24.6], [2.04, 0.07, 25.96], [4.09, 2.02, 27.37], [2.05, 4.09, 7.64], [4.08, 6.12, 8.73], [0.0, 4.09, 10.23], [2.05, 6.14, 10.22], [2.04, 4.09, 11.71], [0.0, 6.13, 12.77], [2.04, 4.09, 14.92], [0.0, 6.13, 15.96], [0.0, 4.09, 17.44], [2.04, 6.13, 17.44], [2.04, 4.09, 18.92], [0.0, 6.13, 19.97], [2.04, 4.09, 22.11], [4.09, 6.26, 23.32], [-0.0, 4.0, 24.66], [2.05, 6.01, 24.69], [2.04, 4.02, 25.97], [-0.0, 6.01, 27.1], [2.05, 8.18, 7.64], [4.08, 10.21, 8.73], [0.0, 8.18, 10.23], [2.05, 10.22, 10.22], [2.04, 8.18, 11.71], [0.0, 10.22, 12.77], [2.04, 8.18, 14.92], [0.0, 10.22, 15.96], [0.0, 8.18, 17.44], [2.04, 10.22, 17.44], [2.04, 8.18, 18.92], [0.0, 10.22, 19.97], [2.04, 8.18, 22.11], [4.09, 10.09, 23.31], [4.09, 8.18, 24.73], [2.04, 10.34, 24.7], [2.04, 8.08, 26.95], [4.09, 10.4, 27.18], [4.08, 3.81, 42.64], [2.04, 2.24, 42.72], [4.08, 11.54, 42.27], [0.0, 1.61, 41.24], [0.0, 4.01, 40.2], [2.04, 1.14, 39.7], [0.0, 11.72, 39.53], [2.04, 11.33, 37.91], [2.05, 3.47, 37.79], [0.0, 0.63, 37.17], [0.0, 2.97, 36.23], [2.05, 11.45, 35.29], [2.05, 2.48, 34.67], [0.0, 0.74, 34.56], [2.05, 0.37, 32.92], [0.0, 10.98, 32.77], [0.0, 1.93, 32.17], [0.0, 4.33, 31.27], [2.05, 0.55, 30.24], [2.05, 3.88, 29.77], [0.0, 2.23, 29.66], [2.04, 9.94, 42.64], [-0.0, 8.37, 42.72], [2.04, 5.41, 42.27], [2.04, 7.74, 41.24], [2.04, 10.14, 40.2], [0.0, 7.27, 39.7], [2.04, 5.59, 39.53], [0.0, 5.2, 37.91], [0.0, 9.6, 37.79], [2.05, 6.76, 37.17], [2.05, 9.1, 36.23], [0.0, 5.32, 35.29], [0.0, 8.61, 34.67], [2.05, 6.87, 34.56], [0.0, 6.47, 32.94], [2.05, 4.78, 32.81], [2.05, 8.04, 32.27], [2.05, 10.44, 31.19], [4.09, 6.64, 30.2], [0.0, 9.74, 29.82], [2.05, 8.24, 29.78]], "largest_force_eV_per_A": 0.021}, "notes_on_the_results": {"warnings": ["The comparison with measurements had no search of the whole zone, and took every spin–orbit shift from r²SCAN, so it doesn't test how the edges of PbClF are found here."]}, "run_times": ["structure search with the learned potential PET-MAD and D3 (96 atoms): 200 s on 16 vCPUs (AMD EPYC).", "r²SCAN+rVV10 potentials and edges of a bulk crystal in our DFT code (6 atoms): 6 s on 16 vCPUs (AMD EPYC).", "HSE06 band edges of a bulk crystal in our DFT code (6 atoms): 7 s on 16 vCPUs (AMD EPYC).", "r²SCAN+rVV10 relaxation of a slab in our DFT code, 3 runs (42 to 96 atoms): 41 to 304 s each on 16 vCPUs (AMD EPYC, Intel Xeon).", "r²SCAN+rVV10 single point of a slab in our DFT code, 3 runs (42 to 96 atoms): 54 to 477 s each on 16 vCPUs (AMD EPYC, Intel Xeon).", "HSE06 band edges of PbClF, at listed points and over the zone, in our DFT code (6 atoms): 9 s on 16 vCPUs (AMD EPYC).", "HSE06 band edges of PbClF over the zone, without and with spin–orbit coupling, each started from r²SCAN, in our DFT code (6 atoms): 44 s on 16 vCPUs (Intel Xeon)."]}